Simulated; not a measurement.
{"series": "Reactions with CH3OH in the gas: protolysis, by its H–CH3O, at a precursor's Br", "what_changes": "the precursor, which may be a fragment of one or the product of its earlier exchanges, and may never have been made", "about": "These values are gathered from the members' own records, and the series may have further members that aren't given here. A pair of members is compared in the methods that have both. The methods disagree on it if two put it in opposite orders, each by more than any stated margin, and it's otherwise too close to tell if one is within that margin. Signs are counted likewise. A percentage is null where the mean size is within the margin. Agreement between methods doesn't show that they're right.", "quantities": [{"quantity": "the reaction's enthalpy at 298 K, in kJ/mol", "methods_and_checks": ["Single points in def2-TZVPD in PySCF, on ωB97X-D3(BJ) structures (or in a few cases ωB97X-V's) that the learned potential OrbMol-v2 proposed, with harmonic thermal terms. Each is one reaction of free molecules in the gas, which was listed by rule, and the pair may react faster in another way. Against measurements on small molecules, ωB97M-V missed three of our five marks. Its reaction enthalpies are off by 7 kJ/mol on average (8%) in 27 cases with no transition metal, which passed, and by 20 (24%) in 14 with one, which missed. Its 16 rates of abstraction are off threefold on average, which passed. Its 12 other rates are off twentyfold, and their changes between like cases by 106%, which missed. The worst are its only two of transition metals: Ti(NMe2)4 with NH3 is ten million times too slow, for no known reason, and Fe(CO)4 with H2, which changes spin, 20,000 times too fast. Its 20 activation energies are off by 7 kJ/mol (42%), which missed. In that order CCSD(T), which lacks that Ti case, is off by 6%, 16%, elevenfold, eightfold and 21%. Four more cases have no calculated rate. Nearly all the rates are of silanes and germanes, and none is of Mo, W, Ru, Rh or Ir, nor of an exchange between centres, a silylation, an addition to an oxo or a transfer of O."], "members": [{"member": "BBr(OCH3)2 + CH3OH → B(OCH3)3 + HBr", "note": "Its own record has doubts.", "ωB97M-V": -54.9, "PW6B95-D3(BJ)": -53.5, "PBE0-D3(BJ)": -48.5, "r²SCAN-D4": -53.5}, {"member": "BBr2OCH3 + CH3OH → BBr(OCH3)2 + HBr", "ωB97M-V": -68.2, "PW6B95-D3(BJ)": -65.7, "PBE0-D3(BJ)": -60.8, "r²SCAN-D4": -65.7}, {"member": "BBr3 + CH3OH → BBr2OCH3 + HBr", "ωB97M-V": -83.9, "PW6B95-D3(BJ)": -79.6, "PBE0-D3(BJ)": -74.7, "r²SCAN-D4": -79.8}, {"member": "MoBr4 + CH3OH → Mo(CH3O)Br3 + HBr (MoBr4 as a triplet) (Mo(CH3O)Br3 as a triplet)", "ωB97M-V": 13.3, "PW6B95-D3(BJ)": 25.5, "PBE0-D3(BJ)": 25.3, "r²SCAN-D4": 20.1}, {"member": "MoO2(CH3O)Br + CH3OH → MoO2(CH3O)2 + HBr", "ωB97M-V": 18.5, "PW6B95-D3(BJ)": 22.7, "PBE0-D3(BJ)": 23.8, "r²SCAN-D4": 17.7}, {"member": "MoO2Br2 + CH3OH → MoO2(CH3O)Br + HBr", "ωB97M-V": 5.7, "PW6B95-D3(BJ)": 12.0, "PBE0-D3(BJ)": 12.5, "r²SCAN-D4": 5.5}, {"member": "NbBr5 + CH3OH → Nb(CH3O)Br4 + HBr", "ωB97M-V": -47.8, "PW6B95-D3(BJ)": -33.4, "PBE0-D3(BJ)": -33.5, "r²SCAN-D4": -41.3}, {"member": "Sc(CH3O)2Br + CH3OH → Sc(CH3O)3 + HBr", "ωB97M-V": 48.5, "PW6B95-D3(BJ)": 48.9, "PBE0-D3(BJ)": 52.5, "r²SCAN-D4": 48.9}, {"member": "Sc(CH3O)Br2 + CH3OH → Sc(CH3O)2Br + HBr", "note": "Its own record has doubts.", "ωB97M-V": 28.0, "PW6B95-D3(BJ)": 29.9, "PBE0-D3(BJ)": 33.0, "r²SCAN-D4": 29.0}, {"member": "ScBr3 + CH3OH → Sc(CH3O)Br2 + HBr", "note": "Its own record has doubts.", "ωB97M-V": 5.2, "PW6B95-D3(BJ)": 9.5, "PBE0-D3(BJ)": 12.0, "r²SCAN-D4": 8.3}, {"member": "SiBr2(OCH3)2 + CH3OH → SiBr(OCH3)3 + HBr", "ωB97M-V": -30.9, "PW6B95-D3(BJ)": -27.0, "PBE0-D3(BJ)": -21.9, "r²SCAN-D4": -29.4}, {"member": "SiBr3OCH3 + CH3OH → SiBr2(OCH3)2 + HBr", "ωB97M-V": -36.4, "PW6B95-D3(BJ)": -32.2, "PBE0-D3(BJ)": -27.6, "r²SCAN-D4": -36.0}, {"member": "SiBr4 + CH3OH → SiBr3OCH3 + HBr", "ωB97M-V": -37.3, "PW6B95-D3(BJ)": -31.7, "PBE0-D3(BJ)": -27.3, "r²SCAN-D4": -36.4}, {"member": "Ta(CH3O)2Br3 + CH3OH → Ta(CH3O)3Br2 + HBr", "ωB97M-V": -14.5, "PW6B95-D3(BJ)": -4.3, "PBE0-D3(BJ)": -3.5, "r²SCAN-D4": -10.8}, {"member": "Ta(CH3O)Br4 + CH3OH → Ta(CH3O)2Br3 + HBr", "note": "Its own record has doubts.", "ωB97M-V": -37.1, "PW6B95-D3(BJ)": -29.7, "PBE0-D3(BJ)": -27.8, "r²SCAN-D4": -35.8}, {"member": "TaBr5 + CH3OH → Ta(CH3O)Br4 + HBr", "note": "Its own record has doubts.", "ωB97M-V": -47.9, "PW6B95-D3(BJ)": -36.3, "PBE0-D3(BJ)": -35.2, "r²SCAN-D4": -43.2}, {"member": "Ti(CH3O)2Br2 + CH3OH → Ti(CH3O)3Br + HBr", "ωB97M-V": 11.9, "PW6B95-D3(BJ)": 17.8, "PBE0-D3(BJ)": 18.6, "r²SCAN-D4": 14.3}, {"member": "Ti(CH3O)3Br + CH3OH → Ti(CH3O)4 + HBr", "note": "Its own record has doubts.", "ωB97M-V": 33.6, "PW6B95-D3(BJ)": 37.0, "PBE0-D3(BJ)": 38.9, "r²SCAN-D4": 35.0}, {"member": "Ti(CH3O)Br3 + CH3OH → Ti(CH3O)2Br2 + HBr", "ωB97M-V": -5.7, "PW6B95-D3(BJ)": 3.0, "PBE0-D3(BJ)": 2.9, "r²SCAN-D4": -1.2}, {"member": "TiBr4 + CH3OH → Ti(CH3O)Br3 + HBr", "ωB97M-V": -25.2, "PW6B95-D3(BJ)": -16.0, "PBE0-D3(BJ)": -15.7, "r²SCAN-D4": -18.6}, {"member": "W(CH3O)2Br3 + CH3OH → W(CH3O)3Br2 + HBr", "note": "Its own record has doubts.", "ωB97M-V": 9.9, "PW6B95-D3(BJ)": 17.4, "PBE0-D3(BJ)": 18.8, "r²SCAN-D4": 10.8}, {"member": "W(CH3O)Br4 + CH3OH → W(CH3O)2Br3 + HBr", "note": "Its own record has doubts.", "ωB97M-V": -32.9, "PW6B95-D3(BJ)": -24.5, "PBE0-D3(BJ)": -22.9, "r²SCAN-D4": -32.5}, {"member": "WBr5 + CH3OH → W(CH3O)Br4 + HBr", "note": "Its own record has doubts.", "ωB97M-V": -51.4, "PW6B95-D3(BJ)": -36.0, "PBE0-D3(BJ)": -35.7, "r²SCAN-D4": -42.8}], "agreement": {"margin": 4.0, "all methods": {"on_each_member's_sign": {"agree": 21, "disagree": 0, "too_close_to_tell": 2}, "on_each_pair's_order": {"agree": 230, "disagree": 0, "too_close_to_tell": 23}}, "PW6B95-D3(BJ) against ωB97M-V": {"on_each_member's_sign": {"agree": 22, "disagree": 0, "too_close_to_tell": 1}, "on_each_pair's_order": {"agree": 234, "disagree": 0, "too_close_to_tell": 19}, "mean_difference": 6.67, "mean_absolute_difference_as_percent_of_the_mean_size": 20.5, "mean_absolute_difference_in_changes_between_members_as_percent_of_their_mean_size": 11.5}, "PBE0-D3(BJ) against ωB97M-V": {"on_each_member's_sign": {"agree": 21, "disagree": 0, "too_close_to_tell": 2}, "on_each_pair's_order": {"agree": 239, "disagree": 0, "too_close_to_tell": 14}, "mean_difference": 8.81, "mean_absolute_difference_as_percent_of_the_mean_size": 27.1, "mean_absolute_difference_in_changes_between_members_as_percent_of_their_mean_size": 8.3}, "r²SCAN-D4 against ωB97M-V": {"on_each_member's_sign": {"agree": 22, "disagree": 0, "too_close_to_tell": 1}, "on_each_pair's_order": {"agree": 235, "disagree": 0, "too_close_to_tell": 18}, "mean_difference": 2.7, "mean_absolute_difference_as_percent_of_the_mean_size": 8.6, "mean_absolute_difference_in_changes_between_members_as_percent_of_their_mean_size": 7.1}}}, {"quantity": "the enthalpy of the fastest path's highest saddle over the free reactants at 298 K, in kJ/mol", "methods_and_checks": ["Single points in def2-TZVPD in PySCF, on ωB97X-D3(BJ) structures (or in a few cases ωB97X-V's) that the learned potential OrbMol-v2 proposed, with harmonic thermal terms. Each is one reaction of free molecules in the gas, which was listed by rule, and the pair may react faster in another way. Against measurements on small molecules, ωB97M-V missed three of our five marks. Its reaction enthalpies are off by 7 kJ/mol on average (8%) in 27 cases with no transition metal, which passed, and by 20 (24%) in 14 with one, which missed. Its 16 rates of abstraction are off threefold on average, which passed. Its 12 other rates are off twentyfold, and their changes between like cases by 106%, which missed. The worst are its only two of transition metals: Ti(NMe2)4 with NH3 is ten million times too slow, for no known reason, and Fe(CO)4 with H2, which changes spin, 20,000 times too fast. Its 20 activation energies are off by 7 kJ/mol (42%), which missed. In that order CCSD(T), which lacks that Ti case, is off by 6%, 16%, elevenfold, eightfold and 21%. Four more cases have no calculated rate. Nearly all the rates are of silanes and germanes, and none is of Mo, W, Ru, Rh or Ir, nor of an exchange between centres, a silylation, an addition to an oxo or a transfer of O."], "members": [{"member": "BBr(OCH3)2 + CH3OH → B(OCH3)3 + HBr", "note": "Its own record has doubts.", "ωB97M-V": 0.5, "PW6B95-D3(BJ)": 6.1, "PBE0-D3(BJ)": 1.4, "r²SCAN-D4": -4.2}, {"member": "BBr2OCH3 + CH3OH → BBr(OCH3)2 + HBr", "ωB97M-V": 0.2, "PW6B95-D3(BJ)": 6.0, "PBE0-D3(BJ)": -1.5, "r²SCAN-D4": -8.0}, {"member": "BBr3 + CH3OH → BBr2OCH3 + HBr", "ωB97M-V": 5.8, "PW6B95-D3(BJ)": 10.7, "PBE0-D3(BJ)": 1.5, "r²SCAN-D4": -4.7}, {"member": "MoBr4 + CH3OH → Mo(CH3O)Br3 + HBr (MoBr4 as a triplet) (Mo(CH3O)Br3 as a triplet)", "ωB97M-V": 5.0, "PW6B95-D3(BJ)": 14.6, "PBE0-D3(BJ)": 6.9, "r²SCAN-D4": 2.5}, {"member": "MoO2(CH3O)Br + CH3OH → MoO2(CH3O)2 + HBr", "ωB97M-V": 24.4, "PW6B95-D3(BJ)": 28.8, "PBE0-D3(BJ)": 21.3, "r²SCAN-D4": 11.9}, {"member": "MoO2Br2 + CH3OH → MoO2(CH3O)Br + HBr", "ωB97M-V": 32.1, "PW6B95-D3(BJ)": 36.8, "PBE0-D3(BJ)": 29.2, "r²SCAN-D4": 20.5}, {"member": "SiBr2(OCH3)2 + CH3OH → SiBr(OCH3)3 + HBr", "ωB97M-V": 40.8, "PW6B95-D3(BJ)": 42.2, "PBE0-D3(BJ)": 42.5, "r²SCAN-D4": 37.9}, {"member": "SiBr3OCH3 + CH3OH → SiBr2(OCH3)2 + HBr", "ωB97M-V": 47.1, "PW6B95-D3(BJ)": 49.0, "PBE0-D3(BJ)": 47.9, "r²SCAN-D4": 44.5}, {"member": "SiBr4 + CH3OH → SiBr3OCH3 + HBr", "ωB97M-V": 56.4, "PW6B95-D3(BJ)": 59.4, "PBE0-D3(BJ)": 55.0, "r²SCAN-D4": 51.4}, {"member": "Ta(CH3O)2Br3 + CH3OH → Ta(CH3O)3Br2 + HBr", "ωB97M-V": -8.2, "PW6B95-D3(BJ)": -0.4, "PBE0-D3(BJ)": -4.0, "r²SCAN-D4": -15.4}, {"member": "Ta(CH3O)Br4 + CH3OH → Ta(CH3O)2Br3 + HBr", "note": "Its own record has doubts.", "ωB97M-V": -14.5, "PW6B95-D3(BJ)": -8.5, "PBE0-D3(BJ)": -11.4, "r²SCAN-D4": -20.5}, {"member": "TaBr5 + CH3OH → Ta(CH3O)Br4 + HBr", "note": "Its own record has doubts.", "ωB97M-V": -12.6, "PW6B95-D3(BJ)": -6.3, "PBE0-D3(BJ)": -10.1, "r²SCAN-D4": -18.4}, {"member": "Ti(CH3O)2Br2 + CH3OH → Ti(CH3O)3Br + HBr", "ωB97M-V": 0.8, "PW6B95-D3(BJ)": 6.8, "PBE0-D3(BJ)": -3.4, "r²SCAN-D4": -10.2}, {"member": "Ti(CH3O)Br3 + CH3OH → Ti(CH3O)2Br2 + HBr", "ωB97M-V": 15.3, "PW6B95-D3(BJ)": 18.7, "PBE0-D3(BJ)": 11.1, "r²SCAN-D4": 4.2}, {"member": "TiBr4 + CH3OH → Ti(CH3O)Br3 + HBr", "ωB97M-V": 21.1, "PW6B95-D3(BJ)": 23.4, "PBE0-D3(BJ)": 15.8, "r²SCAN-D4": 10.6}, {"member": "W(CH3O)2Br3 + CH3OH → W(CH3O)3Br2 + HBr", "note": "Its own record has doubts.", "ωB97M-V": -10.0, "PW6B95-D3(BJ)": -3.4, "PBE0-D3(BJ)": -3.0, "r²SCAN-D4": -11.6}, {"member": "W(CH3O)Br4 + CH3OH → W(CH3O)2Br3 + HBr", "note": "Its own record has doubts.", "ωB97M-V": -21.2, "PW6B95-D3(BJ)": -15.5, "PBE0-D3(BJ)": -20.0, "r²SCAN-D4": -30.6}, {"member": "WBr5 + CH3OH → W(CH3O)Br4 + HBr", "note": "Its own record has doubts.", "ωB97M-V": -7.3, "PW6B95-D3(BJ)": -1.2, "PBE0-D3(BJ)": -6.5, "r²SCAN-D4": -15.6}], "agreement": {"margin": 4.0, "all methods": {"on_each_member's_sign": {"agree": 10, "disagree": 4, "too_close_to_tell": 4}, "on_each_pair's_order": {"agree": 132, "disagree": 0, "too_close_to_tell": 21}}, "PW6B95-D3(BJ) against ωB97M-V": {"on_each_member's_sign": {"agree": 12, "disagree": 0, "too_close_to_tell": 6}, "on_each_pair's_order": {"agree": 142, "disagree": 0, "too_close_to_tell": 11}, "mean_difference": 5.08, "mean_absolute_difference_as_percent_of_the_mean_size": 28.3, "mean_absolute_difference_in_changes_between_members_as_percent_of_their_mean_size": 9.1}, "PBE0-D3(BJ) against ωB97M-V": {"on_each_member's_sign": {"agree": 12, "disagree": 0, "too_close_to_tell": 6}, "on_each_pair's_order": {"agree": 135, "disagree": 0, "too_close_to_tell": 18}, "mean_difference": -0.167, "mean_absolute_difference_as_percent_of_the_mean_size": 15.8, "mean_absolute_difference_in_changes_between_members_as_percent_of_their_mean_size": 15.1}, "r²SCAN-D4 against ωB97M-V": {"on_each_member's_sign": {"agree": 13, "disagree": 1, "too_close_to_tell": 4}, "on_each_pair's_order": {"agree": 136, "disagree": 0, "too_close_to_tell": 17}, "mean_difference": -7.3, "mean_absolute_difference_as_percent_of_the_mean_size": 40.6, "mean_absolute_difference_in_changes_between_members_as_percent_of_their_mean_size": 16.0}}}]}